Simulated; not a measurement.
{"material": "Pnma MoO₃(100) on P2₁/m HfSe₃(001)", "family": "junctions of semiconductors and insulators", "design": {"substrate": "HfSe3", "film": "MoO3", "fit": 1}, "method": "One abrupt interface between two stoichiometric slabs in vacuum, at 0 K, with the film strained to the substrate. Indices are on the axes of each space group's standard setting. Each crystal was relaxed beforehand in r²SCAN+rVV10 in VASP. The learned potential PET-MAD ranked its faces and endings, and with D3 chose the arrangement, and but for magnetic metals and some other magnets set the film's thinning and inner displacements and each slab's far face, which DFT holds as they are. r²SCAN+rVV10 in our DFT code (PAW, 480 eV, dipole correction) relaxed up to 6 Å on each side of the interface, and the same atoms of each slab alone, for up to three pairs of endings. The values are those of the pair with the highest work of separation less the cost of its two cuts, which is the potential's less what the bare slabs gain in DFT. Band edges are those of the unstrained bulk crystals in HSE06, plus any spin–orbit shift from r²SCAN in VASP, lined up by the atoms' potentials in each slab's middle, and followed to the interface along any field there.", "check_against_measurements": {"summary": "The valence offsets were compared with published measurements on 103 pairs, whatever face was measured, and the conduction offsets on 40, many of them derived from measured gaps. They were 0.91 and 0.93 eV off (root mean square). Half of the valence offsets were within 0.38 eV, but 19 missed by over 1 eV, and the worst by 3.9 eV. Sorted afterwards, those with a face that is said to be made neutral by a partly filled plane, or with a warning of a field, did no better than predicting no change, and those with a gap of over 6 eV were about 1.2 eV off. The work and the dipole are unchecked. About a fifth of the library was added after this comparison: most of its magnets, ordered alloys and semimetals, every crystal of over 24 atoms, and those with Pr, Nd or a noble gas.", "properties": {"valence offset": {"bar": "missed, with a mean error in a change of 0.92 eV, against a bar of 0.35 and 1.76 for predicting no change", "least_change_taken_as_resolved": "0.95 eV"}, "conduction offset": {"bar": "missed, with a mean error in a change of 0.70 eV, against a bar of 0.35 and 1.42 for predicting no change", "least_change_taken_as_resolved": "0.95 eV"}}}, "warnings": ["Nothing tests how far the two crystals would react in time, or whether this interface could be grown. Other faces, endings or oxygen contents can give very different values."], "caution": "Some of these results are doubtful; see the notes after them.", "substrate": {"formula": "HfSe3", "space_group": "P2_1/m", "lattice_lengths_A": [5.377, 3.723, 9.495], "face": "(001)", "cells_in_the_ending": 1, "outer_planes_before_relaxing": "Se₂, Hf at 1.6 Å, Se at 2.6 Å", "on_the_relaxed_bare_face": "each element's outermost atom lies at a depth of 0.0 Å for Se and 1.6 Å for Hf", "hse06_gap_eV": 0.83, "r2scan_rvv10_gap_without_spin_orbit_coupling_eV": 0.45, "spin_orbit_coupling_included": true, "bare_ionisation_energy_eV": 5.65, "bare_electron_affinity_eV": 4.82}, "film": {"formula": "MoO3", "space_group": "Pnma", "lattice_lengths_A": [13.616, 3.687, 3.901], "face": "(100)", "cells_in_the_ending": 1, "outer_planes_before_relaxing": "O, MoO at 1.8 Å, O at 2.2 Å", "on_the_relaxed_bare_face": "each element's outermost atom lies at a depth of 0.0 Å for O and 1.7 Å for Mo", "note": "The lattice lengths are the unstrained crystal's, and the bare levels the strained film's.", "hse06_gap_eV": 3.2, "r2scan_rvv10_gap_without_spin_orbit_coupling_eV": 2.25, "spin_orbit_coupling_included": true, "bare_ionisation_energy_eV": 9.5, "bare_electron_affinity_eV": 6.3}, "fit": "3 cells of MoO₃(100) on 2 of HfSe₃(001), with [001] along [010], in 40.0 Å² and 120 atoms; the film is strained by −2.8% and −4.6% in the plane and +4.9% along its normal", "values": {"valence_offset_eV": -2.5, "conduction_offset_eV": -0.12, "work_of_separation_J_per_m2": 0.28, "shortest_distance_across_A": 3.24, "interface_dipole_eV": 1.35, "alignment": "between types I and II, as the two conduction edges are nearly level"}, "standard_errors": {}, "definitions": {"valence_offset_eV": "The film's valence edge less the substrate's.", "conduction_offset_eV": "The film's conduction edge less the substrate's.", "work_of_separation_J_per_m2": "The energy to part the interface into two relaxed slabs, with the film still strained.", "shortest_distance_across_A": "The shortest distance between an atom of the substrate and one of the film.", "interface_dipole_eV": "How far joining raises the film's levels against the substrate's, from where a common vacuum level puts them."}, "search": ["the learned potential PET-MAD, with D3's dispersion, relaxed 32 placings, and has a work of separation of 0.42 J/m² for this one", "HfSe₃ ends, before relaxing and in one cell of its face, in Se₂, Hf at 1.6 Å, Se at 2.6 Å", "MoO₃ ends, before relaxing and in one cell of its face, in O, MoO at 1.8 Å, O at 2.2 Å"], "other_endings": [], "bonding": "shortest distance across 3.24 Å (O–Se, the film's atom first); contacts within 1.17 times their covalent radii and 0.7 Å of both atoms' shortest: none", "structure": {"cell_A": [[3.723, 0.0, 0.0], [0.0, 10.753, 0.0], [0.0, 0.0, 64.0]], "symbols": "Se Se Hf Se Se Hf Se Se Se Se Hf Se Se Hf Se Se Se Se Hf Se Se Hf Se Se Se Se Hf Se Se Hf Se Se Se Se Hf Se Se Hf Se Se Se Se Hf Se Se Hf Se Se O Mo O O O O Mo O O Mo O O O O Mo O O Mo O O O O Mo O O Mo O O O O Mo O O Mo O O O O Mo O O Mo O O O O Mo O O Mo O O O O Mo O O Mo O O O O Mo O O Mo O O O O Mo O", "substrate_atoms": 48, "positions_from_the_learned_potential_A": [[0.93, 5.16, 7.77], [0.92, 2.14, 7.79], [2.79, 0.96, 9.39], [2.79, 3.65, 10.38], [0.93, 0.96, 11.36], [0.93, 3.65, 12.34], [2.79, 2.45, 13.94], [2.79, 4.82, 13.97], [0.93, 1.01, 17.18], [0.93, 3.38, 17.22], [2.79, 2.18, 18.81], [2.79, 4.88, 19.79], [0.93, 2.18, 20.78], [0.93, 4.88, 21.76], [2.79, 3.68, 23.36], [2.79, 0.67, 23.39], [0.93, 2.24, 26.6], [0.93, 4.61, 26.63], [2.79, 3.42, 28.23], [2.8, 0.73, 29.19], [0.93, 3.41, 30.2], [0.94, 0.73, 31.18], [2.8, 4.92, 32.8], [2.81, 1.87, 32.79], [0.93, 10.54, 7.77], [0.92, 7.52, 7.79], [2.79, 6.34, 9.39], [2.79, 9.03, 10.38], [0.93, 6.33, 11.36], [0.93, 9.02, 12.34], [2.79, 7.83, 13.94], [2.79, 10.19, 13.97], [0.93, 6.39, 17.18], [0.93, 8.75, 17.22], [2.79, 7.56, 18.81], [2.79, 10.25, 19.79], [0.93, 7.56, 20.78], [0.93, 10.25, 21.76], [2.79, 9.06, 23.36], [2.79, 6.05, 23.39], [0.93, 7.62, 26.6], [0.93, 9.99, 26.63], [2.79, 8.79, 28.23], [2.79, 6.1, 29.21], [0.93, 8.78, 30.19], [0.93, 6.1, 31.21], [2.79, 10.28, 32.72], [2.78, 7.26, 32.8], [1.05, 0.99, 56.23], [1.1, 0.99, 54.57], [2.85, 1.0, 54.24], [0.9, 2.79, 53.97], [0.96, 1.0, 51.94], [2.73, 2.79, 51.68], [0.75, 2.79, 51.34], [0.81, 2.79, 49.68], [2.68, 1.0, 48.98], [2.6, 0.99, 47.31], [0.86, 0.93, 47.0], [2.82, 2.76, 46.71], [2.79, 0.97, 44.8], [1.02, 2.81, 44.51], [3.0, 2.74, 44.2], [2.93, 2.71, 42.53], [1.07, 0.92, 41.85], [1.12, 0.92, 40.18], [2.87, 0.93, 39.84], [0.96, 2.72, 39.55], [0.98, 0.93, 37.53], [2.9, 2.72, 37.27], [1.15, 2.72, 36.96], [1.06, 2.74, 35.28], [1.05, 4.58, 56.23], [1.1, 4.58, 54.57], [2.85, 4.58, 54.24], [0.9, 6.37, 53.97], [0.96, 4.58, 51.94], [2.73, 6.37, 51.68], [0.75, 6.37, 51.34], [0.81, 6.37, 49.68], [2.68, 4.58, 48.98], [2.6, 4.57, 47.31], [0.86, 4.52, 47.0], [2.82, 6.34, 46.71], [2.79, 4.56, 44.8], [1.02, 6.4, 44.51], [3.0, 6.32, 44.2], [2.93, 6.3, 42.53], [1.07, 4.51, 41.85], [1.12, 4.51, 40.18], [2.87, 4.51, 39.84], [0.93, 6.31, 39.56], [0.98, 4.51, 37.54], [2.75, 6.3, 37.28], [0.77, 6.3, 36.97], [0.86, 6.29, 35.29], [1.05, 8.16, 56.23], [1.1, 8.16, 54.57], [2.85, 8.17, 54.24], [0.9, 9.96, 53.97], [0.96, 8.16, 51.94], [2.73, 9.96, 51.68], [0.75, 9.96, 51.34], [0.81, 9.96, 49.68], [2.68, 8.17, 48.98], [2.6, 8.15, 47.31], [0.86, 8.1, 47.0], [2.82, 9.93, 46.71], [2.79, 8.14, 44.8], [1.02, 9.98, 44.51], [3.0, 9.91, 44.2], [2.93, 9.88, 42.53], [1.07, 8.09, 41.85], [1.12, 8.1, 40.18], [2.87, 8.1, 39.84], [0.93, 9.89, 39.55], [0.98, 8.1, 37.54], [2.75, 9.89, 37.28], [0.78, 9.89, 36.96], [0.86, 9.88, 35.28]], "relaxed_positions_A": [[0.93, 5.16, 7.77], [0.92, 2.14, 7.79], [2.79, 0.96, 9.39], [2.79, 3.65, 10.38], [0.93, 0.96, 11.36], [0.93, 3.65, 12.34], [2.79, 2.45, 13.94], [2.79, 4.82, 13.97], [0.93, 1.01, 17.18], [0.93, 3.38, 17.22], [2.79, 2.18, 18.81], [2.79, 4.88, 19.79], [0.93, 2.18, 20.78], [0.93, 4.88, 21.76], [2.79, 3.68, 23.36], [2.79, 0.67, 23.39], [0.93, 2.24, 26.6], [0.93, 4.61, 26.63], [2.79, 3.42, 28.23], [2.79, 0.73, 29.2], [0.93, 3.42, 30.2], [0.93, 0.73, 31.17], [2.79, 4.92, 32.82], [2.81, 1.89, 32.8], [0.93, 10.54, 7.77], [0.92, 7.52, 7.79], [2.79, 6.34, 9.39], [2.79, 9.03, 10.38], [0.93, 6.33, 11.36], [0.93, 9.02, 12.34], [2.79, 7.83, 13.94], [2.79, 10.19, 13.97], [0.93, 6.39, 17.18], [0.93, 8.75, 17.22], [2.79, 7.56, 18.81], [2.79, 10.25, 19.79], [0.93, 7.56, 20.78], [0.93, 10.25, 21.76], [2.79, 9.06, 23.36], [2.79, 6.05, 23.39], [0.93, 7.62, 26.6], [0.93, 9.99, 26.63], [2.79, 8.79, 28.23], [2.79, 6.1, 29.22], [0.93, 8.79, 30.2], [0.93, 6.1, 31.2], [2.78, 10.29, 32.75], [2.78, 7.28, 32.82], [1.05, 1.0, 56.26], [1.11, 1.0, 54.6], [2.86, 1.01, 54.26], [0.91, 2.8, 54.0], [0.96, 1.01, 51.97], [2.74, 2.8, 51.71], [0.76, 2.8, 51.37], [0.82, 2.8, 49.7], [2.68, 1.01, 49.01], [2.6, 0.99, 47.34], [0.87, 0.94, 47.02], [2.82, 2.77, 46.74], [2.79, 0.98, 44.82], [1.02, 2.82, 44.54], [3.01, 2.75, 44.23], [2.94, 2.72, 42.56], [1.07, 0.93, 41.87], [1.15, 0.93, 40.21], [2.89, 0.94, 39.88], [0.96, 2.73, 39.6], [0.99, 0.92, 37.65], [2.91, 2.72, 37.37], [1.15, 2.72, 37.06], [1.06, 2.76, 35.39], [1.05, 4.59, 56.26], [1.11, 4.59, 54.6], [2.86, 4.59, 54.26], [0.91, 6.38, 54.0], [0.96, 4.59, 51.97], [2.74, 6.38, 51.71], [0.76, 6.38, 51.37], [0.82, 6.38, 49.7], [2.68, 4.59, 49.01], [2.6, 4.58, 47.34], [0.87, 4.53, 47.02], [2.82, 6.35, 46.74], [2.79, 4.57, 44.82], [1.02, 6.41, 44.54], [3.01, 6.33, 44.23], [2.94, 6.31, 42.56], [1.07, 4.51, 41.87], [1.15, 4.52, 40.21], [2.89, 4.52, 39.88], [0.93, 6.31, 39.61], [0.99, 4.51, 37.69], [2.76, 6.3, 37.4], [0.78, 6.3, 37.09], [0.86, 6.28, 35.42], [1.05, 8.17, 56.26], [1.11, 8.17, 54.6], [2.86, 8.18, 54.26], [0.91, 9.97, 54.0], [0.96, 8.17, 51.97], [2.74, 9.97, 51.71], [0.76, 9.97, 51.37], [0.82, 9.97, 49.7], [2.68, 8.18, 49.01], [2.6, 8.16, 47.34], [0.87, 8.11, 47.02], [2.82, 9.94, 46.74], [2.79, 8.15, 44.82], [1.02, 9.99, 44.54], [3.01, 9.92, 44.23], [2.94, 9.89, 42.56], [1.07, 8.1, 41.87], [1.15, 8.1, 40.21], [2.89, 8.11, 39.88], [0.93, 9.9, 39.6], [0.99, 8.09, 37.68], [2.76, 9.88, 37.39], [0.78, 9.88, 37.07], [0.86, 9.85, 35.4]], "largest_force_eV_per_A": 0.076}, "notes_on_the_results": {"warnings": ["The joined cell has next to no gap in r²SCAN, so the offsets depend on how the states there are filled."]}, "run_times": ["structure search with the learned potential PET-MAD and D3 (120 atoms): 421 s on 16 vCPUs (AMD EPYC).", "r²SCAN+rVV10 potentials and edges of a bulk crystal in our DFT code, 2 runs (8 to 16 atoms): 6 s each on 16 vCPUs (AMD EPYC).", "HSE06 band edges of a bulk crystal in our DFT code, 2 runs (8 to 16 atoms): 13 to 15 s each on 16 vCPUs (AMD EPYC, Intel Xeon).", "r²SCAN+rVV10 relaxation of a slab in our DFT code, 3 runs (48 to 120 atoms): 47 to 670 s each on 16 vCPUs (AMD EPYC).", "r²SCAN+rVV10 single point of a slab in our DFT code, 3 runs (48 to 120 atoms): 26 to 164 s each on 16 vCPUs (AMD EPYC)."]}